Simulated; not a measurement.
{"property": "segregation of a dopant, solute or vacancy to a planar fault", "host": "InAs", "host_structure": "zinc-blende", "fault": "coherent twin boundary on (1 1 1)", "guest": "Ge on a site of In, at a charge of +1", "series": ["Guests on sites of In at the coherent twin boundary on (1 1 1) in zinc-blende InAs"], "definition": "A segregation energy is that of the cell with the guest at a site, less that with it at the reference, 8.4 Å from the fault's middle. A negative one means that the fault binds the guest. The twin is a rotated one, which keeps the crystal's polarity. The cell has a uniform background of opposite charge, and no free carriers. The record is for this charge alone, which needn't be the stable one. The fault is polar: in r²SCAN an electron's potential energy steps by +0.012 eV across it, as the height rises towards the cation face. So a positive guest lies 0.012 eV higher anywhere below the fault, until free carriers screen the step. Its energies are shifted to count from the crystal on the other side, with the repeated cell's own field taken out. Every method takes r²SCAN's step, so they agree more than they otherwise would.", "method": "r²SCAN, with plane waves and PAW, in a fixed periodic cell of 240 sites, in which the faults lie 18 Å apart and the guest 15.0 Å from its images. The learned potential PET-MAD, which knows no charge, relaxed 20 starts, with the guest or its neighbours pushed off each site. r²SCAN relaxed every atom, from each ideal site, shaken and without symmetry. The plane waves faded out smoothly about a cutoff of 390 eV, with Gaussian smearing of 0.01 eV, and energies are taken to zero width. The k-mesh was 2×2×1, shifted off Γ. The DFT code's search for lower electronic states ran on each final structure, and included magnetic ones. HSE06 and PBEsol repeated the main sites as single points on r²SCAN's structures, at 300 and 300 eV. The structures were scaled by 0.996 for PBEsol, which brings the pure host to that functional's own volume. There is no spin–orbit coupling, and no vibration or temperature. Neighbours are listed out to 3.23 Å, or to 1.22 times the nearest one's distance if that is more.", "known_errors": "No segregation energy has been checked against a measurement. Wider or longer cells moved ten guests' energies by 0.003 eV (3%) on average, and at most by 0.019. A search with about three times the starts, and harder shakes, changed one of 32 cases drawn at random by over 0.01 eV: an interstitial H, by 0.08. None of those guests had a lone pair.", "segregation_energy_on_the_site_nearest_the_fault's_middle_eV": {"r2SCAN": 0.024, "HSE06": 0.023, "PBEsol": 0.019}, "agreement": "The methods agree on the sign. They span 0.005, or 23% of their mean size.", "lowest_site_near_the_fault": {"height_ang": 2.21, "segregation_energy_eV": {"r2SCAN": -0.003, "HSE06": -0.004, "PBEsol": -0.004}}, "sites": [{"height_ang": -1.33, "segregation_energy_eV": {"r2SCAN": 0.024, "HSE06": 0.023, "PBEsol": 0.019}, "r2SCAN": {"without_the_guest": {"stacking": "hexagonal", "neighbours_ang": "3 As at 2.647, 1 As at 2.654", "bader_charge_e": 0.85}, "neighbours_ang": "3 As at 2.494, 1 As at 2.503", "move_off_the_site_ang": 0.0, "bader_charge_e": 0.54, "gap_on_a_mesh_that_misses_the_band_edges_eV": 0.98}}, {"height_ang": 2.21, "segregation_energy_eV": {"r2SCAN": -0.003, "HSE06": -0.004, "PBEsol": -0.004}, "r2SCAN": {"without_the_guest": {"stacking": "cubic", "neighbours_ang": "4 As at 2.645", "bader_charge_e": 0.85}, "neighbours_ang": "2 As at 2.488, 2 As at 2.491", "move_off_the_site_ang": 0.01, "bader_charge_e": 0.55, "gap_on_a_mesh_that_misses_the_band_edges_eV": 0.99}}, {"height_ang": -4.86, "segregation_energy_eV": {"r2SCAN": 0.016}, "r2SCAN": {"without_the_guest": {"stacking": "cubic", "neighbours_ang": "4 As at 2.645", "bader_charge_e": 0.85}, "neighbours_ang": "1 As at 2.488, 3 As at 2.494", "move_off_the_site_ang": 0.01, "bader_charge_e": 0.54, "gap_on_a_mesh_that_misses_the_band_edges_eV": 0.98}}, {"height_ang": 5.73, "segregation_energy_eV": {"r2SCAN": -0.001}, "r2SCAN": {"without_the_guest": {"stacking": "cubic", "neighbours_ang": "4 As at 2.645", "bader_charge_e": 0.84}, "neighbours_ang": "2 As at 2.491, 2 As at 2.494", "move_off_the_site_ang": 0.0, "bader_charge_e": 0.54, "gap_on_a_mesh_that_misses_the_band_edges_eV": 0.98}}, {"height_ang": -8.38, "role": "the reference", "stands_at_eV": 0.012, "r2SCAN": {"without_the_guest": {"stacking": "cubic", "neighbours_ang": "4 As at 2.645", "bader_charge_e": 0.84}, "neighbours_ang": "2 As at 2.491, 2 As at 2.494", "move_off_the_site_ang": 0.01, "bader_charge_e": 0.54, "gap_on_a_mesh_that_misses_the_band_edges_eV": 0.99}}], "clean_fault_r2SCAN": {"energy_mJ_per_m2": 13.7, "expansion_along_the_normal_ang": 0.008, "volume_for_each_site_ang3": 28.51}, "perfect_crystal_r2SCAN": {"space_group": "F-43m (216)", "unstrained_cell_to_which_the_indices_refer": {"a_ang": 6.109, "b_ang": 6.109, "c_ang": 6.109, "alpha": 90.0, "beta": 90.0, "gamma": 90.0}, "bulk_modulus_at_fixed_shape_and_sites_GPa": 57, "unstrained_gap_eV": 0.09}, "structures_r2SCAN": {"about": "The atoms are those nearest the guest, in Å from it, with z along the fault's normal.", "cell_ang": [[12.959, -7.482, 0.0], [0.0, 14.964, 0.0], [0.0, 0.0, 35.287]], "at_a_height_of_-1.33_ang": ["Ge 0.000 0.000 0.000", "As 2.035 1.175 -0.831", "As -0.001 -2.351 -0.831", "As -2.036 1.175 -0.831", "As -0.001 0.000 2.503", "In -2.120 1.223 -3.525", "In 2.120 1.224 -3.525", "In 0.000 -2.448 -3.525", "In 4.293 -0.038 0.028", "In 2.114 3.737 0.029", "In -2.179 -3.699 0.029", "In 2.179 -3.700 0.028", "In -4.294 -0.038 0.028", "In -2.115 3.737 0.028", "In 2.167 1.251 3.498", "In -0.001 -2.505 3.497", "In -2.170 1.251 3.497"], "at_the_reference": ["Ge 0.000 0.000 0.000", "As 0.000 0.000 2.489", "As 2.035 1.175 -0.833", "As 0.000 -2.351 -0.833", "As -2.036 1.175 -0.833", "In -2.171 -1.252 3.483", "In 2.170 -1.253 3.483", "In 0.000 2.506 3.483", "In -2.119 1.222 -3.528", "In 2.119 1.223 -3.529", "In 4.294 -0.033 0.018", "In 0.000 -2.447 -3.528", "In -4.294 -0.033 0.017", "In 2.119 3.735 0.018", "In -2.175 -3.703 0.018", "In 2.175 -3.703 0.018", "In -2.119 3.736 0.018"]}, "run_times": ["r²SCAN relaxation of the perfect crystal, in the DFT code (2 atoms): 10 s on 8 vCPUs (AMD EPYC).", "r²SCAN relaxation of a fault, with single points of it and of the perfect crystal, in the DFT code, 2 runs (20 to 40 atoms): 141 to 866 s each on 16 vCPUs (AMD EPYC, Intel Xeon).", "a search of a guest's sites and forms on the learned potential PET-MAD (240 atoms): 110 s on 16 vCPUs (AMD EPYC).", "r²SCAN runs of the wide cell without a guest, in the DFT code, 2 runs (240 atoms): 161 to 528 s each on 16 vCPUs (AMD EPYC, AMD EPYC 9755).", "r²SCAN relaxation and single point of a guest at one site, in the DFT code, 4 runs (240 atoms): 1,510 to 2,664 s each on 16 vCPUs (AMD EPYC, Intel Xeon).", "r²SCAN relaxation and single point of a guest at one site, in the DFT code (240 atoms): 39 s on one H100.", "HSE06 single points on r²SCAN's structures, in the DFT code (240 atoms): 130 s on one H100.", "PBEsol search for the perfect crystal's volume, in the DFT code (2 atoms): 4 s on 8 vCPUs (AMD EPYC).", "PBEsol single points on r²SCAN's structures, in the DFT code, 3 runs (240 atoms): 18 to 19 s each on one H100."]}